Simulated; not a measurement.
{"formula": "Ti2PS10", "space_group": "P2_12_12", "property": "orbital make-up of the electronic states", "method": {"name": "r²SCAN+rVV10, with Löwdin's projections of the states", "program": "our DFT code", "known_error": "In our tests on 61 crystals, our DFT code and VASP agreed within 0.05 eV on a centre and 1 point on a share nine times in ten, but another choice of orbitals often changes a share by 10 to 60% of itself, and typically moves a centre by 0.1 eV, or by 0.3 for an early metal's d and 0.7 for a metal's p."}, "notes": ["Our DFT code projects the states on free atoms' orbitals, made orthogonal by Löwdin's method, and our own script averages over energy, so counts and shares are approximate.", "A shell's centre is the mean energy of the middle 80% of its filled states, over all its element's atoms, and its marks are the means around their 10% and 90% points. Its count includes its share of the bonds, so a formally empty shell has one too.", "Energies are from the valence-band top, and states are counted down to −17 eV. A shell may have gaps between its marks, so its centre is a mean and needn't be a level. Weight in a distant band can pull a mark far out, and the centre too.", "The shares of the highest filled and the lowest empty state are means over any states that are degenerate with them. Those within 0.3 eV can differ, since a flatter band nearby can outweigh that state.", "The rest of the states lies in shells that aren't named, such as most elements' outer s, or in no orbital, as between the atoms. Most metals' empty p shells aren't projected on, so their neighbours' counts and shares take in part of that weight."], "caution": "The crystal's structure or ground state is in some doubt; see the notes after the results.", "structure": {"cell": {"a": 13.092, "b": 13.19, "c": 7.198}, "sites": [["Ti", "4c", 0.0727, 0.2384, 0.4281], ["Ti", "4c", 0.201, 0.7521, 0.4262], ["P", "4c", 0.0593, 0.6595, 0.1102], ["S", "4c", 0.0603, 0.6212, 0.389], ["S", "4c", 0.0661, 0.8205, 0.6437], ["S", "4c", 0.0686, 0.8828, 0.3829], ["S", "4c", 0.072, 0.5323, 0.9334], ["S", "4c", 0.0688, 0.2605, 0.0719], ["S", "4c", 0.1456, 0.3515, 0.6677], ["S", "4c", 0.1708, 0.1114, 0.5986], ["S", "4c", 0.1925, 0.731, 0.0677], ["S", "4c", 0.1982, 0.3789, 0.405], ["S", "4c", 0.2265, 0.1361, 0.3365]], "relaxed_in": "r²SCAN+rVV10", "starting_structure": "a guess, made by putting other elements into another crystal's structure, and relaxing or resizing it with learned potentials"}, "values": {"filled_shells": {"Ti 3d": {"electrons_per_atom": 2.7, "centre_eV": -2.35, "lower_mark_eV": -8.0, "upper_mark_eV": -0.4}, "P 3p": {"electrons_per_atom": 2.8, "centre_eV": null, "lower_mark_eV": null, "upper_mark_eV": -3.5}, "S 3p": {"electrons_per_atom": 4.3, "centre_eV": -3.09, "lower_mark_eV": -6.7, "upper_mark_eV": -0.7}}, "shares_within_0.3_eV_of_the_valence_band_top_percent": {"S 3p": 81, "Ti 3d": 16, "the rest": 2}, "shares_within_0.3_eV_of_the_conduction_band_bottom_percent": {"Ti 3d": 80, "S 3p": 15, "the rest": 5}, "shares_of_the_highest_filled_state_percent": {"S 3p": 78, "Ti 3d": 20, "the rest": 2}, "shares_of_the_lowest_empty_state_percent": {"Ti 3d": 80, "S 3p": 15, "the rest": 5}}, "ground_state": {"method": "r²SCAN+rVV10", "program": "our DFT code", "energy_above_hull_meV_per_atom": 8, "magnetic_order": "none"}, "notes_on_the_results": {"notes": ["Part of P 3p lies far down, among the s bands, which pull its lower mark down to −13.4 eV, and can pull its centre too, which comes out at −7.91 eV, so neither is given as a value.", "The remaining notes are on the crystal's structure and ground state.", "At its size, the gap in r²SCAN+rVV10 is typically 20 to 40% too narrow, by our tests, and can be under half the real one."]}, "run_times": {"this_property": ["Our DFT code, r²SCAN+rVV10 single point with density of states (52 atoms, 36 k-points, 200-point k-mesh for the density of states): 6.8 min on 16 vCPUs (AMD EPYC)."]}}